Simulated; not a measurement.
{"title": "Ordered monolayers of R–COOH (R = octadecyl) on bare Ni(111)", "method": "Plane-wave PAW DFT in VASP 6.6.1, at 0 K with no vibrations. rev-vdW-DF2 relaxed the structures, and r²SCAN+rVV10, optB88-vdW and BEEF-vdW are single points on those. The three vdW-DFs use VASP's recommended PAW datasets at 500 eV, and r²SCAN+rVV10 harder ones at 600 eV. The single points have real-space projectors, a dipole correction and on a metal a finer mesh of k-points than the relaxations. Smearing is Gaussian, of 0.15 eV on a metal and otherwise 0.03, and energies are extrapolated to none. At each density, rigid molecules with extended chains were packed from random starts, the learned potential PET-MAD-S with D3 relaxed and varied the best of those, and DFT relaxed the lowest few. The free molecule is the lowest of up to four conformers, with its chain extended. The face is a ferromagnet, with collinear spins.", "known_errors": "This kind of calculation missed our marks against measured monolayers, each of which was compared at its measured density, or else at the one with the lowest energy per molecule. For 33 layers the change of work function was off by 0.5 to 0.6 eV (69 to 87%, by the functional), mostly too negative, which is about as poor as guessing one value. Only 8 of those were measured from a clean face, and there rev-vdW-DF2 was off by 0.4 eV (56%). The tilts of 22 were off by 23° (109%), mostly too large. The thicknesses of 13 were off by 18%, and the densities of 18 by 19%, both mostly too small. The energies are unchecked. A second, harder search of 55 random layers found a packing over 0.1 eV lower for 3 of them, by up to 0.3 eV (16%). It moved their changes of work function, which depend strongly on the packing, by about 0.14 eV (12%) on average, and by up to 1.6 eV. Finer k-points moved 16 layers' energies by at most 0.02 eV (0.3% on average). The layer is a perfect crystal with at most three molecules in its cell, on a flat face. So small a cell can space the heads unevenly, which overstates a layer's crowding. A real layer has disordered chains, domains and pinholes, and may rebuild the face, as thiolates do on Cu, Ag and Au by binding adatoms. The search started from the stated form of the head, with acidic protons free to move, so another form may be lower. No barrier to forming the layer, or to its falling apart, was calculated. The energies leave out the entropy that a gas loses on binding, and any solvent, so they don't by themselves say which density forms. ", "face": {"name": "bare Ni(111)", "made": "The slab was cut from the bulk crystal, with 4 atomic layers. The lowest 2 are held at the bulk's places. It keeps the lattice constants of r²SCAN+rVV10, and was relaxed again in each layer's own cell."}, "molecule": {"formula": "C₁₉H₃₈O₂", "smiles": "OC(=O)CCCCCCCCCCCCCCCCCC", "R": "octadecyl"}, "equation": "R–COOH → RCOO* + ½ H₂", "notation": "* marks what is on the face, and a negative energy is downhill from the clean face and the gas. A tilt is from the face's normal, and the thickness runs from the clean face's highest atom to each molecule's highest, both other than H, and is averaged over the cell's molecules. The change of work function is that of the vacuum level over the face, against that under the slab. The change of moment is the whole cell's spin less the clean slab's, and is uncertain by about 0.2 μB, a third of a thiolate's.", "layers": [{"molecules_per_nm²": 5.5, "area_per_molecule_Å²": 18.2, "molecules_in_the_cell": 2, "k_points": "5×10, and 4×7 in r²SCAN+rVV10", "energy_of_the_equation_per_molecule_eV": {"rev-vdW-DF2": -2.28, "r²SCAN+rVV10": -2.65, "optB88-vdW": -3.04, "BEEF-vdW": -1.61}, "energy_per_area_in_rev-vdW-DF2_eV_per_nm²": -12.5, "change_of_work_function_eV": {"rev-vdW-DF2": -1.55, "r²SCAN+rVV10": -1.38, "optB88-vdW": -1.49, "BEEF-vdW": -1.34}, "change_of_moment_per_molecule_μB": {"rev-vdW-DF2": 0.2, "r²SCAN+rVV10": 0.0, "optB88-vdW": 0.1, "BEEF-vdW": 0.2}, "work_function_of_the_clean_slab_eV": {"rev-vdW-DF2": 5.36, "r²SCAN+rVV10": 5.01, "optB88-vdW": 5.39, "BEEF-vdW": 5.27}, "tilt_of_each_tail_degrees": [21, 20], "thickness_Å": 24.2, "gauche_bonds_within_the_cell's_tails": 0, "each_molecule's_bonds_to_the_face_Å": ["O–Ni 1.94, O–Ni 1.95", "O–Ni 1.93, O–Ni 1.97"], "packings_relaxed_with_the_potential": 80, "DFT's_other_packings_above_it_eV_per_molecule": [0.03, 0.13], "doubts": ["Some of these results are doubtful; see the notes after them."], "notes_on_the_results": {"doubts": ["The layer's relaxation hadn't ended, at a largest force of 0.14 eV/Å."]}}, {"molecules_per_nm²": 4.81, "area_per_molecule_Å²": 20.8, "molecules_in_the_cell": 1, "k_points": "8×10, and 6×7 in r²SCAN+rVV10", "energy_of_the_equation_per_molecule_eV": {"rev-vdW-DF2": -2.3, "r²SCAN+rVV10": -2.63, "optB88-vdW": -3.05, "BEEF-vdW": -1.7}, "energy_per_area_in_rev-vdW-DF2_eV_per_nm²": -11.1, "change_of_work_function_eV": {"rev-vdW-DF2": -1.62, "r²SCAN+rVV10": -1.51, "optB88-vdW": -1.56, "BEEF-vdW": -1.42}, "change_of_moment_per_molecule_μB": {"rev-vdW-DF2": 0.2, "r²SCAN+rVV10": 0.0, "optB88-vdW": 0.2, "BEEF-vdW": 0.2}, "work_function_of_the_clean_slab_eV": {"rev-vdW-DF2": 5.38, "r²SCAN+rVV10": 5.01, "optB88-vdW": 5.39, "BEEF-vdW": 5.27}, "tilt_of_each_tail_degrees": [35], "thickness_Å": 21.6, "gauche_bonds_within_the_cell's_tails": 0, "each_molecule's_bonds_to_the_face_Å": ["O–Ni 1.93, O–Ni 1.95"], "packings_relaxed_with_the_potential": 79, "DFT's_other_packings_above_it_eV_per_molecule": [0.09, 0.13]}, {"molecules_per_nm²": 3.85, "area_per_molecule_Å²": 26.0, "molecules_in_the_cell": 1, "k_points": "7×10, and 5×8 in r²SCAN+rVV10", "energy_of_the_equation_per_molecule_eV": {"rev-vdW-DF2": -2.31, "r²SCAN+rVV10": -2.62, "optB88-vdW": -3.01, "BEEF-vdW": -1.9}, "energy_per_area_in_rev-vdW-DF2_eV_per_nm²": -8.9, "change_of_work_function_eV": {"rev-vdW-DF2": -1.35, "r²SCAN+rVV10": -1.25, "optB88-vdW": -1.31, "BEEF-vdW": -1.19}, "change_of_moment_per_molecule_μB": {"rev-vdW-DF2": 0.1, "r²SCAN+rVV10": 0.2, "optB88-vdW": 0.1, "BEEF-vdW": 0.1}, "work_function_of_the_clean_slab_eV": {"rev-vdW-DF2": 5.38, "r²SCAN+rVV10": 5.0, "optB88-vdW": 5.4, "BEEF-vdW": 5.28}, "tilt_of_each_tail_degrees": [46], "thickness_Å": 18.7, "gauche_bonds_within_the_cell's_tails": 0, "each_molecule's_bonds_to_the_face_Å": ["O–Ni 1.94, O–Ni 1.94"], "packings_relaxed_with_the_potential": 79, "DFT's_other_packings_above_it_eV_per_molecule": [0.01, 0.04]}], "between_the_densities": {"molecules_per_nm²_with_the_lowest_energy_per_molecule": {"rev-vdW-DF2": 3.85, "r²SCAN+rVV10": 5.5, "optB88-vdW": 4.81, "BEEF-vdW": 3.85}, "one_density_is_within_0.05_eV_of_the_lowest_in_every_method": true, "energy_of_each_added_molecule_eV": {"from 3.85 to 4.81 per nm²": {"rev-vdW-DF2": -2.2, "r²SCAN+rVV10": -2.7, "optB88-vdW": -3.2, "BEEF-vdW": -0.9}, "from 4.81 to 5.50 per nm²": {"rev-vdW-DF2": -2.1, "r²SCAN+rVV10": -2.8, "optB88-vdW": -3.0, "BEEF-vdW": -1.0}}, "note": "An added molecule's energy is a small difference between two layers, which magnifies their errors several times."}, "structure_of_one_layer": {"molecules_per_nm²": 4.81, "cell_Å": [[-4.901, 0.0, 0.0], [0.0, -4.244, 0.0], [0.0, 0.0, 48.0]], "atoms_Å": ["Ni -2.45 -2.83 1.00 held", "Ni -1.23 -3.54 3.00 held", "Ni -4.88 0.01 5.05", "Ni -3.65 -0.71 7.14", "Ni 0.00 -2.83 1.00 held", "Ni -3.68 -3.54 3.00 held", "Ni -2.46 -0.01 5.01", "Ni -1.23 -0.71 6.96", "Ni -1.23 -0.71 1.00 held", "Ni 0.00 -1.41 3.00 held", "Ni -3.69 -2.12 5.03", "Ni -2.45 -2.84 6.95", "Ni -3.68 -0.71 1.00 held", "Ni -2.45 -1.41 3.00 held", "Ni -1.22 -2.13 5.00", "Ni -4.93 -2.83 7.10", "O -3.56 -0.94 9.07", "C -4.31 -1.80 9.63", "O -5.06 -2.63 9.02", "C -4.30 -1.88 11.14", "C -2.94 -2.31 11.70", "C -3.06 -2.69 13.18", "C -1.75 -3.10 13.84", "C -1.93 -3.59 15.28", "C -0.62 -3.98 15.96", "C -0.82 -4.52 17.38", "C 0.49 -4.89 18.07", "C 0.29 -5.46 19.48", "C 1.59 -5.82 20.18", "C 1.39 -6.40 21.58", "C 2.69 -6.76 22.29", "C 2.48 -7.34 23.68", "C 3.78 -7.70 24.40", "C 3.56 -8.27 25.80", "C 4.85 -8.63 26.54", "C 4.60 -9.19 27.94", "C 5.89 -9.55 28.67", "H -5.07 -2.61 11.43", "H -4.59 -0.90 11.55", "H -2.22 -1.49 11.57", "H -2.56 -3.17 11.12", "H -3.78 -3.53 13.27", "H -3.50 -1.85 13.75", "H -1.27 -3.91 13.24", "H -1.04 -2.25 13.83", "H -2.62 -4.46 15.28", "H -2.44 -2.81 15.87", "H 0.05 -3.11 15.99", "H -0.10 -4.75 15.35", "H -1.36 -3.77 17.99", "H -1.48 -5.41 17.34", "H 1.03 -5.64 17.46", "H 1.14 -4.00 18.12", "H -0.26 -4.72 20.09", "H -0.36 -6.35 19.43", "H 2.24 -4.92 20.24", "H 2.15 -6.55 19.56", "H 0.83 -5.67 22.20", "H 0.75 -7.30 21.52", "H 3.34 -5.86 22.35", "H 3.26 -7.49 21.67", "H 1.92 -6.61 24.30", "H 1.84 -8.24 23.61", "H 4.42 -6.80 24.47", "H 4.35 -8.43 23.79", "H 2.98 -7.55 26.40", "H 2.92 -9.17 25.73", "H 5.42 -9.37 25.94", "H 5.49 -7.73 26.60", "H 4.04 -8.45 28.53", "H 3.95 -10.08 27.86", "H 5.68 -9.97 29.67", "H 6.54 -8.67 28.81", "H 6.47 -10.31 28.11"]}, "run_times": ["rev-vdW-DF2 relaxation of a molecule in VASP, with the learned potential PET-MAD-S choosing the steps, 2 runs (59 atoms): 527 to 528 s each on 32 vCPUs (AMD EPYC).", "single points of a molecule in VASP, in rev-vdW-DF2, optB88-vdW, BEEF-vdW (59 atoms): 360 s on 32 vCPUs (Intel Xeon).", "single points of a molecule in VASP, in r²SCAN+rVV10 (59 atoms): 431 s on 32 vCPUs (AMD EPYC).", "rev-vdW-DF2 relaxation of a molecule in VASP, with the learned potential PET-MAD-S choosing the steps (2 atoms): 160 s on 8 vCPUs (AMD EPYC).", "single points of a molecule in VASP, in rev-vdW-DF2, optB88-vdW, BEEF-vdW (2 atoms): 206 s on 8 vCPUs (AMD EPYC).", "single points of a molecule in VASP, in r²SCAN+rVV10 (2 atoms): 183 s on 8 vCPUs (AMD EPYC).", "search over packings with the learned potential PET-MAD-S and D3 (144 atoms): 1,023 s on 32 vCPUs (Intel Xeon).", "rev-vdW-DF2 relaxation in VASP, with the learned potential PET-MAD-S choosing the steps, 10 runs (74 to 144 atoms): 6,922 to 33,406 s each on 32 vCPUs (AMD EPYC, Intel Xeon).", "rev-vdW-DF2 relaxation in VASP, with the learned potential PET-MAD-S choosing the steps, 7 runs (16 to 28 atoms): 1,037 to 3,657 s each on 16 vCPUs (AMD EPYC, Intel Xeon).", "single points in VASP, in rev-vdW-DF2, optB88-vdW, BEEF-vdW, with spin, 8 runs (16 to 144 atoms): 3,354 to 13,152 s each on 32 vCPUs (AMD EPYC, Intel Xeon).", "single points in VASP, in r²SCAN+rVV10, with spin, 6 runs (16 to 144 atoms): 3,106 to 25,993 s each on 32 vCPUs (AMD EPYC, Intel Xeon).", "search over packings with the learned potential PET-MAD-S and D3, 2 runs (74 to 78 atoms): 598 to 637 s each on 16 vCPUs (AMD EPYC)."]}